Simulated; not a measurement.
{"formula": "Y4Au3Si", "space_group": "Pmm2", "property": "plasma frequency and Fermi velocity", "method": {"name": "r²SCAN", "program": "The DFT code and BoltzTraP2 26.3.1", "known_error": "In our tests on 28 metals, its plasma frequencies missed the measured ones by 13% in the median and were mostly too high, most of all in the magnets Fe and FeSn, at 1.7 and 2.6 times the measured."}, "notes": ["BoltzTraP2 interpolated the bands from 480 irreducible k-points. The sums over the Fermi surface are at 300 K, without spin–orbit coupling. The plasma frequency is Drude's, unscreened. All electrons are taken to have one mean free path λ, which isn't calculated. Correlations that make electrons heavier are left out."], "values": {"plasma_frequency_eV": 2.92, "rms_fermi_velocity_1e5_m_per_s": 3.95, "resistivity_times_mean_free_path_1e-16_ohm_m2": 25.4, "lowest_plasma_frequency_eV": 1.22, "highest_plasma_frequency_eV": 3.99, "resistivity_times_mean_free_path_along_best_axis_1e-16_ohm_m2": 12.9, "resistivity_times_mean_free_path_along_worst_axis_1e-16_ohm_m2": 116}, "structure": {"cell": {"a": 3.945, "b": 4.348, "c": 11.035}, "sites": [["Y", "1a", 0, 0, 0], ["Y", "1b", 0, 0.5, 0.2732], ["Y", "1c", 0.5, 0, 0.4949], ["Y", "1d", 0.5, 0.5, 0.7799], ["Au", "1a", 0, 0, 0.7278], ["Au", "1b", 0, 0.5, 0.5475], ["Au", "1c", 0.5, 0, 0.2158], ["Si", "1d", 0.5, 0.5, 0.0566]], "relaxed_in": "r²SCAN", "starting_structure": "a guess, made by putting other elements into a known structure and scaling its cell"}, "ground_state": {"method": "r²SCAN", "program": "dft", "energy_above_hull_meV_per_atom": 32, "magnetic_order": "none"}, "notes_on_the_results": {"notes": ["The plasma frequency is 3.99 eV along a, 2.87 along b and 1.22 along c, with a root mean square of 2.92. On their own k-mesh, these sums have 0.50 states per eV and atom at the Fermi level.", "The resistivity times λ is 12.9 × 10⁻¹⁶ Ω m² along a, 31.6 along b and 116 along c, with a harmonic mean of 25.4."]}, "run_times": {"this_property": ["r²SCAN single point with band energies (8 atoms, 240 k-points, bands at 82 k-points): 22 s on 4 vCPUs (AMD EPYC).", "r²SCAN single point with band energies, 4 runs (8 atoms, 240 k-points): from 13 s (bands at 198 k-points) to 18 s (bands at 480 k-points) on 16 vCPUs (AMD EPYC), summing to 65 s.", "BoltzTraP2, band interpolation and Boltzmann transport, 3 runs (8 atoms): from 3 s (8 bands, 82 irreducible k-points) to 4 s (9 bands, 480 irreducible k-points) on 4 vCPUs (AMD EPYC), summing to 11 s.", "Together these used 20 vCPU-minutes."]}}